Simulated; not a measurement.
{"formula": "K2LiVAs2", "space_group": "Ibam", "property": "magnetocrystalline anisotropy and orbital moments", "method": {"name": "r²SCAN with spin–orbit coupling, in the projected form, by second variation, summed by tetrahedra", "program": "dft", "known_error": "On 20 ferromagnetic metals in our tests, given their measured structures and orders, it had the measured easy direction for 16 and the anisotropy constant within a factor of two for 10, but another order can reverse its sign. r²SCAN has no unique form for spins that can tilt. On 60 random magnets with small cells, in the DFT code but with smearing, older PAW data and coarser k-meshes, the spin–orbit part in its multicollinear form, which we trust less, differed from the projected form's by a median of 21%, and had the other sign for 6. In the projected form, second variation came within 10% of self-consistent runs for 56 of the 58 of those that had both."}, "notes": ["The anisotropy is for 0 K, and includes the dipolar energy. We haven't tested the orbital moments against measurements.", "The remaining notes are on the crystal's structure and ground state.", "r²SCAN+rVV10 can give a metal moments that are too large, or that the real one lacks, and can choose the wrong order."], "caution": "The crystal's structure or ground state is in some doubt; see the notes after the results.", "values": {"anisotropy_constant_MJ_per_m3": 0.1, "anisotropy_energy_meV_per_magnetic_atom": 0.094, "easy_axis": "c", "hard_axis": "b", "direction_is_clear_of_the_k_point_error": true, "spin_magnetisation_T": 0.16, "orbital_moments_μB": {"spins along c": {"V": -0.046, "As": 0.004}, "spins along a": {"V": -0.028, "As": 0.004}}}, "structure": {"cell": {"a": 6.34, "b": 14.742, "c": 6.284}, "sites": [["K", "8j", 0.224, 0.1756, 0], ["Li", "4a", 0, 0, 0.25], ["V", "4b", 0.5, 0, 0.25], ["As", "8j", 0.2256, 0.411, 0]], "relaxed_in": "r²SCAN+rVV10", "starting_structure": "a guess, made by putting other elements into another crystal's structure, and relaxing or resizing it with learned potentials"}, "ground_state": {"method": "r²SCAN+rVV10", "program": "dft", "energy_above_hull_meV_per_atom": 0, "magnetic_order": "ferromagnetic", "kind_of_order_is_decided_in_this_method": false}, "notes_on_the_results": {"notes": ["Spin–orbit coupling is added to the collinear state by second variation. In r²SCAN the spin moments within atomic spheres are V 1.93, As −0.11 μB.", "The easiest direction is c. Spins along a cost 0.094 meV per magnetic atom more, and along b, the hardest, 0.131. The barrier between the first two is K = 0.102 MJ/m³, to within about 0.002 from the k-points and how they are summed.", "In meV per magnetic atom, the energy along a less that along c is made of +0.070 from spin–orbit coupling in second variation with smearing, +0.000 from removing the smearing and +0.023 from the dipolar fields between the atoms (without a sample's shape). Half the change in each element's spin–orbit energy is K +0.002, Li +0.000, V +0.086, As −0.019. That splits what two elements cause together equally between them, and would add up to the first part if second order were exact.", "Orbital moments are means over a site's atoms, projected on orthogonalised (Löwdin) atomic orbitals, in second variation, and positive where parallel to the atom's spin.", "The anisotropy field 2|K|/M would be 1.62 T and the hardness 2.26, but no field, magnetic hardness or energy product is given as a value where μ₀M is under 0.2 T.", "The dipolar part is summed over the spin density of the run without spin–orbit coupling. It leaves out each atom's field on itself, taking an atom to be all the points that lie nearest to it. With touching spheres as the atoms, it would be +0.022 meV per magnetic atom, in place of +0.023.", "In its projected form, r²SCAN sees the spin density only along the direction that is being tested, so a tilt of the spins away from that direction has no exchange field.", "By the DFT code's own check, the state without spin–orbit coupling may be unstable. No lower one was sought, and it could have another anisotropy.", "The finest k-mesh has 1,176 points. The directions' energies are summed on it by tetrahedra, which have no smearing but converge more slowly with the k-mesh. The density, the spin and orbital moments and the elements' shares have a Gaussian smearing of 0.1 eV. The PAW data and the cutoff, of 429 eV, are the defaults of the DFT code.", "The remaining notes are on the crystal's structure and ground state.", "The magnetic order is undecided, since the lowest states are too close to rank with confidence."]}, "run_times": {"this_property": ["r²SCAN single point (12 atoms, 147 k-points, spin-polarised): 30 s on 4 vCPUs (Intel Xeon).", "NumPy and SciPy, dipolar sum over the spin density: 9 s on 4 vCPUs (Intel Xeon).", "r²SCAN single point with force-theorem magnetic anisotropy, continued from the converged state (12 atoms, 147 k-points, 1,176-point k-mesh for the non-self-consistent bands, spin-polarised): 4.1 min on 4 vCPUs (Intel Xeon).", "Together these used 19 vCPU-minutes."]}}